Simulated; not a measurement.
{"material": "P6₃/mmc Ti₂AlC(0001) on F-43m CdSe(110)", "family": "metals on semiconductors and insulators", "design": {"substrate": "CdSe F-43m", "film": "Ti2AlC", "fit": 1}, "method": "One abrupt interface between two stoichiometric slabs in vacuum, at 0 K, with the film strained to the substrate. Indices are on the axes of each space group's standard setting. Each crystal was relaxed beforehand in r²SCAN+rVV10 in VASP. The learned potential PET-MAD ranked its faces and endings, and with D3 chose the arrangement, and but for magnetic metals and some other magnets set the film's thinning and inner displacements and each slab's far face, which DFT holds as they are. r²SCAN+rVV10 in our DFT code (PAW, 480 eV, dipole correction) relaxed up to 6 Å on each side of the interface, and the same atoms of each slab alone, for up to three pairs of endings. The values are those of the pair with the highest work of separation less the cost of its two cuts, which is the potential's less what the bare slabs gain in DFT. Band edges are those of the unstrained bulk crystals in HSE06, plus any spin–orbit shift from r²SCAN in VASP, lined up by the atoms' potentials in each slab's middle, and followed to the interface along any field there.", "check_against_measurements": {"summary": "The barriers were compared with published measurements on 249 pairs, whatever face was measured and with a pair's two barriers related by its measured gap, and were 0.45 eV off for electrons and 0.53 for holes (root mean square), with the largest misses on wide gaps. Their differences between two substrates under one metal beat predicting none, though for electrons only narrowly without the gaps of over 5 eV, but those between two metals on one substrate didn't: they were 0.44 eV off against 0.38, though 70% of those measured at 0.2 eV or more had the right sign. The works were compared with those of 62 pairs, mostly from liquid drops on ceramics or glass and then raised by 28% (the median by which the solid metals' calculated surface energies exceed their liquids' measured surface tensions), and were 0.76 J/m² too high on average, most of all on nitrides, SiC and diamond, and their differences were worse than predicting none (1.04 against 0.54 J/m²). The dipole is unchecked. Where two metals' barriers were calculated to differ by 0.65 eV or more, the measured difference was typically a third of that, so a ranking of metals is the calculation's, and may not hold in real contacts. The 25 electron barriers that were calculated at 0.6 eV or less, with 1.5 eV or more for holes, were 0.5 eV too low on average. About a fifth of the library was added after this comparison: most of its magnets, ordered alloys and semimetals, every crystal of over 24 atoms, and those with Pr, Nd or a noble gas. Eleven electron barriers with those metals, seven of them Cr's, were then 0.77 eV off, or 0.43 without Cr on BN, which was 2.2 eV too low. Three more were stopped unfinished.", "properties": {"electron barrier": {"bar": "missed, with an error in a change of substrate of 0.63 eV, against a bar of 0.40 and 1.31 for predicting no change", "least_change_taken_as_resolved": "0.65 eV"}, "hole barrier": {"bar": "missed, with an error in a change of substrate of 0.80 eV, against a bar of 0.40 and 1.71 for predicting no change", "least_change_taken_as_resolved": "0.8 eV"}}, "failed": {"a barrier's change between two metals on one substrate": "an error of 0.44 eV, against a bar of 0.40 and 0.38 for predicting no change", "work of separation": "an error in a change of 1.04 J/m², against a bar of 0.45 and 0.54 for predicting no change"}}, "known_limit": "Against measurements of liquid metals on crystals with a gap, this method's works of separation did worse than predicting no change. They are those of ideal, clean faces, and can be many times the measured ones, above all on diamond, SiC and nitrides. Our DFT code often warns that a k-mesh, which is shifted off Γ, lacks the crystal's symmetry. For 107 bulk crystals with that warning, the HSE06 gaps were within 0.1 eV of VASP's. Its effect on the slabs is untested.", "warnings": ["Nothing tests how far the two crystals would react in time, or whether this interface could be grown. Other faces, endings or oxygen contents can give very different values."], "caution": "Some of these results are doubtful; see the notes after them.", "substrate": {"formula": "CdSe", "space_group": "F-43m", "lattice_lengths_A": [6.111, 6.111, 6.111], "face": "(110)", "cells_in_the_ending": 1, "outer_planes_before_relaxing": "CdSe, CdSe at 2.2 Å", "on_the_relaxed_bare_face": "each element's outermost atom lies at a depth of 0.0 Å for Se and 0.7 Å for Cd", "hse06_gap_eV": 1.39, "r2scan_rvv10_gap_without_spin_orbit_coupling_eV": 1.01, "spin_orbit_coupling_included": true, "bare_ionisation_energy_eV": 6.18, "bare_electron_affinity_eV": 4.79}, "film": {"formula": "Ti2AlC", "space_group": "P6_3/mmc", "lattice_lengths_A": [3.052, 3.052, 13.682], "face": "(0001)", "cells_in_the_ending": 1, "outer_planes_before_relaxing": "Ti, C at 1.1 Å, Ti at 2.3 Å", "on_the_relaxed_bare_face": "each element's outermost atom lies at a depth of 0.0 Å for Ti, 1.1 Å for C and 4.5 Å for Al", "note": "The lattice lengths are the unstrained crystal's, and the bare levels the strained film's.", "bare_work_function_eV": 4.81}, "fit": "16 cells of Ti₂AlC(0001) on 5 of CdSe(110), with [11-20] along [001], in 132.0 Å² and 238 atoms; the film is strained by +2.2% and +0.1% in the plane and −0.5% along its normal", "values": {"electron_barrier_eV": -0.15, "hole_barrier_eV": 1.54, "work_of_separation_J_per_m2": 2.68, "shortest_distance_across_A": 2.49, "interface_dipole_eV": 0.17}, "standard_errors": {"electron_barrier_eV": 0.2, "hole_barrier_eV": 0.2, "interface_dipole_eV": 0.2}, "definitions": {"electron_barrier_eV": "The substrate's conduction edge less the Fermi level.", "hole_barrier_eV": "The Fermi level less the substrate's valence edge.", "work_of_separation_J_per_m2": "The energy to part the interface into two relaxed slabs, with the film still strained.", "shortest_distance_across_A": "The shortest distance between an atom of the substrate and one of the film.", "interface_dipole_eV": "How far joining raises the film's levels against the substrate's, from where a common vacuum level puts them.", "standard_errors": "Rough allowances for tied endings, a field in a slab, charge in r²SCAN's bands or a semimetal's gap on the k-mesh. They aren't statistical, and leave out the method's own error."}, "search": ["the learned potential PET-MAD, with D3's dispersion, relaxed 32 placings of 2 pairs of endings, and has a work of separation of 2.78 J/m² for this one", "CdSe ends, before relaxing and in one cell of its face, in CdSe, CdSe at 2.2 Å", "Ti₂AlC ends, before relaxing and in one cell of its face, in Ti, C at 1.1 Å, Ti at 2.3 Å"], "other_endings": [], "bonding": "shortest distance across 2.49 Å (Ti–Se, the film's atom first); contacts within 1.17 times their covalent radii and 0.7 Å of both atoms' shortest: Ti–Se 11.4 per nm² at 2.49–2.76 Å, Ti–Cd 13.6 per nm² at 2.76–3.23 Å", "structure": {"cell_A": [[0.0, 6.111, 0.0], [-21.605, 0.0, 0.0], [0.0, 0.0, 50.4]], "symbols": "Cd Se Cd Se Cd Se Cd Se Cd Se Cd Se Cd Se Cd Se Cd Se Cd Se Cd Se Cd Se Cd Se Cd Se Cd Se Cd Se Cd Se Cd Se Cd Se Cd Se Cd Se Cd Se Cd Se Cd Se Cd Se Cd Se Cd Se Cd Se Cd Se Cd Se Cd Se Cd Se Cd Se Cd Se Cd Se Cd Se Cd Se Cd Se Cd Se Cd Se Cd Se Cd Se Cd Se Cd Se Cd Se Cd Se Cd Se Cd Se Cd Se Cd Se Cd Se Cd Se Cd Se Cd Se Cd Se Al Ti C Ti Al Ti C Ti Al Ti C Ti Al Ti C Ti Al Ti C Ti Al Ti C Ti Al Ti C Ti Al Ti C Ti Al Ti C Ti Al Ti C Ti Al Ti C Ti Al Ti C Ti Al Ti C Ti Al Ti C Ti Al Ti C Ti Al Ti C Ti Al Ti C Ti Al Ti C Ti Al Ti C Ti Al Ti C Ti Al Ti C Ti Al Ti C Ti Al Ti C Ti Al Ti C Ti Al Ti C Ti Al Ti C Ti Al Ti C Ti Al Ti C Ti Al Ti C Ti Al Ti C Ti Al Ti C Ti Al Ti C Ti", "substrate_atoms": 110, "positions_from_the_learned_potential_A": [[-17.28, 0.48, 8.28], [-15.12, 1.69, 7.55], [-15.12, 3.07, 9.77], [-17.28, 4.6, 9.94], [-17.28, 0.04, 12.1], [-15.12, 1.57, 12.01], [-15.12, 3.06, 14.2], [-17.28, 4.58, 14.2], [-17.28, 0.0, 16.36], [-15.12, 1.53, 16.36], [-15.12, 3.06, 18.52], [-17.28, 4.58, 18.52], [-17.28, 0.0, 20.68], [-15.12, 1.53, 20.68], [-15.12, 3.06, 22.85], [-17.28, 4.58, 22.85], [-17.28, 0.13, 24.86], [-15.08, 1.54, 25.03], [-15.11, 3.14, 27.09], [-17.16, 4.8, 27.07], [-18.23, 5.47, 29.34], [-14.81, 2.3, 29.66], [-12.96, 0.48, 8.28], [-10.8, 1.69, 7.55], [-10.8, 3.07, 9.77], [-12.96, 4.6, 9.94], [-12.96, 0.04, 12.1], [-10.8, 1.57, 12.01], [-10.8, 3.06, 14.2], [-12.96, 4.58, 14.2], [-12.96, 0.0, 16.36], [-10.8, 1.53, 16.36], [-10.8, 3.06, 18.52], [-12.96, 4.58, 18.52], [-12.96, 0.0, 20.68], [-10.8, 1.53, 20.68], [-10.8, 3.06, 22.85], [-12.96, 4.58, 22.85], [-12.88, 0.04, 24.94], [-10.81, 1.63, 25.13], [-10.75, 2.88, 27.5], [-12.84, 4.47, 27.0], [-13.29, 5.4, 29.35], [-10.6, 0.96, 29.56], [-8.64, 0.48, 8.28], [-6.48, 1.69, 7.55], [-6.48, 3.07, 9.77], [-8.64, 4.6, 9.94], [-8.64, 0.04, 12.1], [-6.48, 1.57, 12.01], [-6.48, 3.06, 14.2], [-8.64, 4.58, 14.2], [-8.64, 0.0, 16.36], [-6.48, 1.53, 16.36], [-6.48, 3.06, 18.52], [-8.64, 4.58, 18.52], [-8.64, 0.0, 20.68], [-6.48, 1.53, 20.68], [-6.48, 3.06, 22.85], [-8.64, 4.58, 22.85], [-8.76, 0.04, 24.91], [-6.52, 1.47, 24.98], [-6.64, 3.11, 26.96], [-8.77, 4.62, 27.06], [-7.7, 5.49, 29.28], [-7.36, 2.41, 29.63], [-4.32, 0.48, 8.28], [-2.15, 1.69, 7.55], [-2.16, 3.07, 9.77], [-4.32, 4.6, 9.94], [-4.32, 0.04, 12.1], [-2.16, 1.57, 12.01], [-2.16, 3.06, 14.2], [-4.32, 4.58, 14.2], [-4.32, 0.0, 16.36], [-2.16, 1.53, 16.36], [-2.16, 3.06, 18.52], [-4.32, 4.58, 18.52], [-4.32, 0.0, 20.68], [-2.16, 1.53, 20.68], [-2.16, 3.06, 22.85], [-4.32, 4.58, 22.85], [-4.29, 0.08, 24.91], [-2.11, 1.56, 25.07], [-2.12, 3.24, 27.08], [-4.42, 4.54, 26.97], [-4.22, 5.52, 29.34], [-2.35, 2.37, 29.68], [-21.6, 0.48, 8.28], [-19.44, 1.69, 7.55], [-19.44, 3.07, 9.77], [-21.6, 4.6, 9.94], [-21.6, 0.04, 12.1], [-19.44, 1.57, 12.01], [-19.44, 3.06, 14.2], [0.0, 4.58, 14.2], [0.0, 0.0, 16.36], [-19.44, 1.53, 16.36], [-19.44, 3.06, 18.52], [0.0, 4.58, 18.52], [0.0, 0.0, 20.68], [-19.44, 1.53, 20.68], [-19.44, 3.06, 22.85], [0.0, 4.58, 22.85], [-21.6, 6.09, 24.98], [-19.48, 1.57, 25.06], [-19.32, 3.28, 27.0], [-21.55, 4.74, 27.27], [-21.3, 0.4, 29.28], [-18.57, 2.37, 29.6], [-4.97, 3.87, 42.85], [-5.89, 5.4, 40.63], [-6.79, 3.87, 39.48], [-4.99, 3.87, 38.34], [-5.9, 5.4, 36.1], [-4.99, 3.87, 33.88], [-6.78, 3.87, 32.73], [-5.86, 5.41, 31.65], [-2.27, 2.34, 42.85], [-3.19, 3.87, 40.63], [-4.09, 2.34, 39.48], [-2.29, 2.35, 38.34], [-3.2, 3.88, 36.1], [-2.28, 2.33, 33.88], [-4.08, 2.34, 32.74], [-3.18, 3.87, 31.63], [-4.97, 0.82, 42.85], [-5.89, 2.35, 40.63], [-6.79, 0.82, 39.48], [-4.99, 0.82, 38.34], [-5.9, 2.35, 36.1], [-4.99, 0.82, 33.88], [-6.8, 0.83, 32.71], [-5.88, 2.34, 31.64], [-2.27, 5.4, 42.85], [-3.19, 0.82, 40.63], [-4.09, 5.4, 39.48], [-2.29, 5.4, 38.34], [-3.2, 0.82, 36.1], [-2.29, 5.39, 33.88], [-4.08, 5.4, 32.78], [-3.2, 0.81, 31.62], [-21.17, 3.87, 42.85], [-0.49, 5.4, 40.63], [-1.39, 3.87, 39.48], [-21.19, 3.87, 38.34], [-0.5, 5.4, 36.1], [-21.18, 3.84, 33.85], [-1.39, 3.84, 32.74], [-0.47, 5.36, 31.69], [-18.47, 2.34, 42.85], [-19.39, 3.87, 40.63], [-20.29, 2.34, 39.48], [-18.49, 2.35, 38.34], [-19.4, 3.88, 36.1], [-18.5, 2.33, 33.84], [-20.3, 2.33, 32.68], [-19.36, 3.86, 31.58], [-21.17, 0.82, 42.85], [-0.49, 2.35, 40.63], [-1.39, 0.82, 39.48], [-21.19, 0.82, 38.34], [-0.5, 2.35, 36.1], [-21.18, 0.81, 33.86], [-1.39, 0.79, 32.72], [-0.53, 2.3, 31.58], [-18.47, 5.4, 42.85], [-19.39, 0.82, 40.63], [-20.29, 5.4, 39.48], [-18.49, 5.4, 38.34], [-19.4, 0.82, 36.1], [-18.5, 5.4, 33.86], [-20.28, 5.38, 32.73], [-19.4, 0.81, 31.55], [-15.77, 3.87, 42.85], [-16.69, 5.4, 40.63], [-17.59, 3.87, 39.48], [-15.79, 3.87, 38.34], [-16.7, 5.4, 36.1], [-15.8, 3.87, 33.88], [-17.59, 3.85, 32.71], [-16.66, 5.39, 31.7], [-13.07, 2.34, 42.85], [-13.99, 3.87, 40.63], [-14.89, 2.34, 39.48], [-13.09, 2.35, 38.34], [-14.0, 3.88, 36.1], [-13.08, 2.36, 33.86], [-14.91, 2.35, 32.8], [-14.01, 3.86, 31.63], [-15.77, 0.82, 42.85], [-16.69, 2.35, 40.63], [-17.59, 0.82, 39.48], [-15.79, 0.82, 38.34], [-16.7, 2.35, 36.1], [-15.8, 0.82, 33.88], [-17.59, 0.82, 32.7], [-16.69, 2.34, 31.55], [-13.07, 5.4, 42.85], [-13.99, 0.82, 40.63], [-14.89, 5.4, 39.48], [-13.09, 5.4, 38.34], [-14.0, 0.82, 36.1], [-13.08, 5.41, 33.86], [-14.88, 5.4, 32.75], [-14.03, 0.83, 31.64], [-10.37, 3.87, 42.85], [-11.29, 5.4, 40.63], [-12.19, 3.87, 39.48], [-10.39, 3.87, 38.34], [-11.3, 5.4, 36.1], [-10.39, 3.9, 33.82], [-12.2, 3.89, 32.7], [-11.3, 5.45, 31.57], [-7.67, 2.34, 42.85], [-8.59, 3.87, 40.63], [-9.49, 2.34, 39.48], [-7.69, 2.35, 38.34], [-8.6, 3.88, 36.1], [-7.71, 2.35, 33.86], [-9.49, 2.37, 32.68], [-8.52, 3.87, 31.58], [-10.37, 0.82, 42.85], [-11.29, 2.35, 40.63], [-12.19, 0.82, 39.48], [-10.39, 0.82, 38.34], [-11.3, 2.35, 36.1], [-10.38, 0.83, 33.84], [-12.19, 0.84, 32.69], [-11.28, 2.36, 31.6], [-7.67, 5.4, 42.85], [-8.59, 0.82, 40.63], [-9.49, 5.4, 39.48], [-7.69, 5.4, 38.34], [-8.6, 0.82, 36.1], [-7.71, 5.42, 33.85], [-9.49, 5.42, 32.66], [-8.6, 0.86, 31.52]], "relaxed_positions_A": [[-17.28, 0.48, 8.28], [-15.12, 1.69, 7.55], [-15.12, 3.07, 9.77], [-17.28, 4.6, 9.94], [-17.28, 0.04, 12.1], [-15.12, 1.57, 12.01], [-15.12, 3.06, 14.2], [-17.28, 4.58, 14.2], [-17.28, 0.0, 16.36], [-15.12, 1.53, 16.36], [-15.12, 3.06, 18.52], [-17.28, 4.58, 18.52], [-17.28, 0.0, 20.68], [-15.12, 1.53, 20.68], [-15.12, 3.06, 22.85], [-17.28, 4.58, 22.85], [-17.22, 0.11, 24.9], [-15.04, 1.52, 25.0], [-14.92, 3.14, 27.04], [-17.1, 4.74, 27.08], [-18.32, 5.46, 29.3], [-14.78, 2.24, 29.66], [-12.96, 0.48, 8.28], [-10.8, 1.69, 7.55], [-10.8, 3.07, 9.77], [-12.96, 4.6, 9.94], [-12.96, 0.04, 12.1], [-10.8, 1.57, 12.01], [-10.8, 3.06, 14.2], [-12.96, 4.58, 14.2], [-12.96, 0.0, 16.36], [-10.8, 1.53, 16.36], [-10.8, 3.06, 18.52], [-12.96, 4.58, 18.52], [-12.96, 0.0, 20.68], [-10.8, 1.53, 20.68], [-10.8, 3.06, 22.85], [-12.96, 4.58, 22.85], [-12.72, 0.08, 24.96], [-10.81, 1.81, 25.16], [-10.6, 3.85, 29.01], [-12.68, 4.47, 27.01], [-13.4, 5.45, 29.28], [-10.58, 0.84, 29.61], [-8.64, 0.48, 8.28], [-6.48, 1.69, 7.55], [-6.48, 3.07, 9.77], [-8.64, 4.6, 9.94], [-8.64, 0.04, 12.1], [-6.48, 1.57, 12.01], [-6.48, 3.06, 14.2], [-8.64, 4.58, 14.2], [-8.64, 0.0, 16.36], [-6.48, 1.53, 16.36], [-6.48, 3.06, 18.52], [-8.64, 4.58, 18.52], [-8.64, 0.0, 20.68], [-6.48, 1.53, 20.68], [-6.48, 3.06, 22.85], [-8.64, 4.58, 22.85], [-8.91, 0.11, 24.91], [-6.55, 1.44, 24.95], [-6.71, 3.12, 26.91], [-8.77, 4.68, 27.08], [-7.51, 5.56, 29.22], [-7.41, 2.42, 29.62], [-4.32, 0.48, 8.28], [-2.15, 1.69, 7.55], [-2.16, 3.07, 9.77], [-4.32, 4.6, 9.94], [-4.32, 0.04, 12.1], [-2.16, 1.57, 12.01], [-2.16, 3.06, 14.2], [-4.32, 4.58, 14.2], [-4.32, 0.0, 16.36], [-2.16, 1.53, 16.36], [-2.16, 3.06, 18.52], [-4.32, 4.58, 18.52], [-4.32, 0.0, 20.68], [-2.16, 1.53, 20.68], [-2.16, 3.06, 22.85], [-4.32, 4.58, 22.85], [-4.32, 0.08, 24.94], [-2.12, 1.55, 25.05], [-2.12, 3.18, 27.11], [-4.4, 4.49, 26.95], [-4.24, 5.5, 29.35], [-2.41, 2.36, 29.68], [-21.6, 0.48, 8.28], [-19.44, 1.69, 7.55], [-19.44, 3.07, 9.77], [-21.6, 4.6, 9.94], [-21.6, 0.04, 12.1], [-19.44, 1.57, 12.01], [-19.44, 3.06, 14.2], [0.0, 4.58, 14.2], [0.0, 0.0, 16.36], [-19.44, 1.53, 16.36], [-19.44, 3.06, 18.52], [0.0, 4.58, 18.52], [0.0, 0.0, 20.68], [-19.44, 1.53, 20.68], [-19.44, 3.06, 22.85], [0.0, 4.58, 22.85], [-21.61, 6.1, 24.98], [-19.45, 1.54, 25.03], [-19.26, 3.24, 26.99], [-21.52, 4.67, 27.19], [-21.27, 0.27, 29.26], [-18.57, 2.35, 29.59], [-4.99, 3.85, 42.85], [-5.91, 5.38, 40.63], [-6.81, 3.85, 39.48], [-5.02, 3.85, 38.34], [-5.92, 5.38, 36.1], [-5.0, 3.84, 33.87], [-6.8, 3.84, 32.7], [-5.87, 5.38, 31.65], [-2.29, 2.32, 42.85], [-3.21, 3.85, 40.63], [-4.11, 2.32, 39.48], [-2.31, 2.32, 38.34], [-3.22, 3.85, 36.1], [-2.3, 2.31, 33.87], [-4.08, 2.32, 32.7], [-3.19, 3.87, 31.62], [-4.99, 0.79, 42.85], [-5.91, 2.32, 40.63], [-6.81, 0.79, 39.48], [-5.02, 0.79, 38.34], [-5.92, 2.32, 36.1], [-5.0, 0.81, 33.87], [-6.8, 0.81, 32.69], [-5.89, 2.32, 31.59], [-2.29, 5.38, 42.85], [-3.21, 0.79, 40.63], [-4.11, 5.38, 39.48], [-2.31, 5.38, 38.34], [-3.22, 0.8, 36.1], [-2.3, 5.37, 33.88], [-4.1, 5.37, 32.78], [-3.2, 0.77, 31.61], [-21.2, 3.85, 42.85], [-0.51, 5.38, 40.63], [-1.41, 3.85, 39.48], [-21.22, 3.85, 38.34], [-0.52, 5.38, 36.1], [-21.19, 3.82, 33.85], [-1.41, 3.82, 32.72], [-0.51, 5.35, 31.67], [-18.5, 2.32, 42.85], [-19.42, 3.85, 40.63], [-20.32, 2.32, 39.48], [-18.52, 2.32, 38.34], [-19.43, 3.85, 36.1], [-18.51, 2.31, 33.82], [-20.31, 2.32, 32.66], [-19.4, 3.85, 31.56], [-21.2, 0.79, 42.85], [-0.51, 2.32, 40.63], [-1.41, 0.79, 39.48], [-21.22, 0.79, 38.34], [-0.52, 2.32, 36.1], [-21.19, 0.8, 33.85], [-1.4, 0.78, 32.71], [-0.54, 2.28, 31.57], [-18.5, 5.38, 42.85], [-19.42, 0.79, 40.63], [-20.32, 5.38, 39.48], [-18.52, 5.38, 38.34], [-19.43, 0.8, 36.1], [-18.52, 5.38, 33.84], [-20.32, 5.37, 32.7], [-19.42, 0.78, 31.54], [-15.8, 3.85, 42.85], [-16.72, 5.38, 40.63], [-17.62, 3.85, 39.48], [-15.82, 3.85, 38.34], [-16.73, 5.38, 36.1], [-15.82, 3.84, 33.87], [-17.61, 3.85, 32.68], [-16.67, 5.37, 31.65], [-13.1, 2.32, 42.85], [-14.01, 3.85, 40.63], [-14.92, 2.32, 39.48], [-13.12, 2.32, 38.34], [-14.02, 3.85, 36.1], [-13.09, 2.33, 33.84], [-14.91, 2.33, 32.76], [-14.04, 3.86, 31.62], [-15.8, 0.79, 42.85], [-16.72, 2.32, 40.63], [-17.62, 0.79, 39.48], [-15.82, 0.79, 38.34], [-16.73, 2.32, 36.1], [-15.82, 0.81, 33.87], [-17.6, 0.79, 32.67], [-16.69, 2.32, 31.54], [-13.1, 5.38, 42.85], [-14.01, 0.79, 40.63], [-14.92, 5.38, 39.48], [-13.12, 5.38, 38.34], [-14.02, 0.8, 36.1], [-13.09, 5.39, 33.84], [-14.91, 5.38, 32.75], [-14.05, 0.78, 31.63], [-10.39, 3.85, 42.85], [-11.31, 5.38, 40.63], [-12.22, 3.85, 39.48], [-10.42, 3.85, 38.34], [-11.32, 5.38, 36.1], [-10.4, 3.86, 33.82], [-12.22, 3.86, 32.67], [-11.3, 5.4, 31.54], [-7.69, 2.32, 42.85], [-8.61, 3.85, 40.63], [-9.52, 2.32, 39.48], [-7.72, 2.32, 38.34], [-8.62, 3.85, 36.1], [-7.72, 2.32, 33.84], [-9.5, 2.34, 32.65], [-8.58, 3.85, 31.54], [-10.39, 0.79, 42.85], [-11.31, 2.32, 40.63], [-12.22, 0.79, 39.48], [-10.42, 0.79, 38.34], [-11.32, 2.32, 36.1], [-10.4, 0.8, 33.82], [-12.2, 0.81, 32.67], [-11.26, 2.35, 31.55], [-7.69, 5.38, 42.85], [-8.61, 0.79, 40.63], [-9.52, 5.38, 39.48], [-7.72, 5.38, 38.34], [-8.62, 0.8, 36.1], [-7.73, 5.39, 33.83], [-9.51, 5.39, 32.65], [-8.61, 0.82, 31.52]], "largest_force_eV_per_A": 0.054}, "notes_on_the_results": {"warnings": ["The Fermi level has reached r²SCAN's own conduction band, whose carriers hold it back, so the barriers are less sure. The edges are read just behind the relaxed atoms.", "A negative barrier's size isn't reliable, since the edges were corrected after the charge had settled, and the k-mesh misses the band's extremum. It means that there is little or no barrier, and that the other is about the gap.", "The joined cell has rearranged, moving an atom of Cd in CdSe by 2.0 Å, and another search could end elsewhere.", "The crystals have begun to react or mix, and the values include that. These atoms have lost at least half of their shortest bonds to their own crystal, and are bonded to the other: 1 Cd of CdSe (from Se to Ti) and 1 Se of CdSe (from Cd to Ti)."]}, "run_times": ["structure search with the learned potential PET-MAD and D3 (238 atoms): 390 s on 16 vCPUs (AMD EPYC).", "r²SCAN+rVV10 potentials and edges of a bulk crystal in our DFT code (2 atoms): 6 s on 16 vCPUs (Intel Xeon).", "HSE06 band edges of a bulk crystal in our DFT code (2 atoms): 11 s on 16 vCPUs (Intel Xeon).", "r²SCAN+rVV10 relaxation of a slab in our DFT code (238 atoms): 2,424 s on 60 vCPUs (Intel Xeon).", "r²SCAN+rVV10 single point of a slab in our DFT code (238 atoms): 953 s on 60 vCPUs (Intel Xeon).", "r²SCAN+rVV10 relaxation of a slab in our DFT code, 2 runs (110 to 128 atoms): 285 to 849 s each on 16 vCPUs (Intel Xeon).", "r²SCAN+rVV10 single point of a slab in our DFT code, 2 runs (110 to 128 atoms): 254 to 688 s each on 16 vCPUs (Intel Xeon)."]}